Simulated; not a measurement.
{"reaction": "In(CH3)3 + (CH3)3CNH2 → In((CH3)3CNH)(CH3)2 + CH4", "what": "Protolysis in the gas: the (CH3)3CNH of (CH3)3CNH2 takes the place of CH3 on In, and that leaves with its H.", "about": "One reaction of two uncharged molecules in the gas. The first is a precursor for atomic layer or chemical vapour deposition, a fragment of one or the product of its earlier exchanges, and the other a co-reactant, etchant, by-product or radical that it may meet. Such reactions run where doses overlap, and are only analogues of those on a surface. The reaction was listed by rule, so the same pair may react faster in another way, and its molecules may never have been made. Each is taken as a monomer, though some, such as BH3 and many of Al's, dimerise. Formulas show which atoms are joined, and no multiple bonds.", "method": {"program": "PySCF 2.15.1, in Gaussian basis sets with density fitting. Elements beyond Kr have scalar-relativistic core potentials, and lighter ones no relativity.", "search": "The learned potential OrbMol-v2 searched each molecule's shapes, conformers and spins. It sought the path from random guesses with the bonds half made, and by drawing the free molecules together, and followed each saddle down on both sides. Isomers of one complex are taken to interconvert freely.", "structures": "The lowest few forms of each molecule and the lowest path's saddles were relaxed in ωB97X-D3(BJ), in def2-TZVP with def2-SVP on C and H. So were that path's intermediates, and the reactants' complex and the deepest one where the potential binds them by over 34 kJ/mol, in one whole spin. That functional also gave the harmonic vibrations (by finite differences), the dipoles, the Mayer bond orders and the Hirshfeld charges, whose free atoms are spherical, spin-restricted Hartree–Fock ones.", "energies": "Single points on those structures in def2-TZVPD, with no counterpoise correction. ωB97M-V is the main method, and each molecule has the spin that is lowest in it. Open shells are unrestricted, and so is a singlet saddle, pair's complex or molecule with a partly filled d shell, where ωB97X-D3(BJ) finds that lower. Those states were tested for stability only in that functional, from which the others start. The d⁰ molecules of Cr, Ru and Os were tested too, unless a doubt says otherwise, but are taken as open shells only where all four functionals prefer that by 8 kJ/mol or more, since exact exchange favours it. Other singlet molecules are restricted and untested. r²SCAN has no exact exchange, and usually puts barriers too low. Spin–orbit coupling is left out, but for the levels of free O, OH and halogen atoms, which are from separate first-order PBE0 runs in our DFT code.", "CCSD(T)": "On restricted Hartree–Fock orbitals with a frozen core, in def2-TZVPP, plus MP2's change on going to def2-QZVPP. It isn't extrapolated to a complete basis. Transition metals' outer s and p shells, and the d shells of Ga to Br and In to I, are correlated in these valence bases with no counterpoise correction, which overbinds their saddles and complexes (by up to 26 kJ/mol, or 39%, in a few tests in MP2).", "thermal_terms": "Ideal gases at 1 bar, of rigid rotors with unscaled harmonic vibrations, each in one conformer. The entropy of modes under about 100 cm⁻¹ is damped by Grimme's formula. All the methods share these terms.", "rates": "Transition-state theory from the free reactants over each saddle, with Eckart's tunnelling. That is in series with their meeting, as hard spheres 5 Å across, and with the products' parting, by detailed balance with such a meeting (or for a single product, with its falling apart at kT/h). They're forward rates, in the limit of high pressure, with any complex in a steady state. An error of 10 kJ/mol changes one eightfold at 300 °C. The shared entropies' error can be tenfold too, and isn't in the spread."}, "known_errors": ["Against measurements on small molecules, ωB97M-V missed three of our five marks. Its reaction enthalpies are off by 7 kJ/mol on average (8%) in 27 cases with no transition metal, which passed, and by 20 (24%) in 14 with one, which missed. Its 16 rates of abstraction are off threefold on average, which passed. Its 12 other rates are off twentyfold, and their changes between like cases by 106%, which missed. The worst are its only two of transition metals: Ti(NMe2)4 with NH3 is ten million times too slow, for no known reason, and Fe(CO)4 with H2, which changes spin, 20,000 times too fast. Its 20 activation energies are off by 7 kJ/mol (42%), which missed. In that order CCSD(T), which lacks that Ti case, is off by 6%, 16%, elevenfold, eightfold and 21%. Four more cases have no calculated rate. Nearly all the rates are of silanes and germanes, and none is of Mo, W, Ru, Rh or Ir, nor of an exchange between centres, a silylation, an addition to an oxo or a transfer of O.", "In 47 random cases with a rate, most of them small, a separate search from other random starts gave one over ten times higher in 1 (2%), by 300,000 times, and over ten times lower in 2.", "DFT refines only the potential's lowest saddle for a stage, unless that fails. "], "molecules": {"In(CH3)3": {"spin": "singlet", "reacting_bonds": ["In–C 2.15 Å, order 1.03"], "charges_e": ["In +0.60"], "dipole_D": 0.01, "symmetry_number": 6}, "(CH3)3CNH2": {"spin": "singlet", "reacting_bonds": ["H–N 1.02 Å, order 0.99"], "dipole_D": 1.29, "symmetry_number": 1}, "In((CH3)3CNH)(CH3)2": {"spin": "singlet", "reacting_bonds": ["In–N 2.02 Å, order 1.04"], "charges_e": ["In +0.58"], "dipole_D": 0.31, "symmetry_number": 1}, "CH4": {"spin": "singlet", "reacting_bonds": ["H–C 1.10 Å, order 1.00"], "dipole_D": 0.0, "symmetry_number": 12}}, "reaction_enthalpy_at_298_K_kJ_mol": {"ωB97M-V": -46.2, "PW6B95-D3(BJ)": -49.2, "PBE0-D3(BJ)": -43.9, "r²SCAN-D4": -50.8, "CCSD(T)": -54.6, "range": "10.7 kJ/mol, 22% of their mean size", "signs": "agree"}, "of_which_zero_point_kJ_mol": -1.3, "reaction_entropy_at_298_K_J_mol_K": -40.3, "ωB97M-V_reaction_free_energy_at_1_bar_kJ_mol": {"100 °C": -30.9, "200 °C": -26.5, "300 °C": -22.0, "400 °C": -17.5}, "paths": [{"whole_spin": "singlet", "tries": 264, "path": "The lowest found. A lower one may exist.", "stages": [{"saddle_between": "the reactants' complex and the products' complex, by descents on the potential, whose saddle is like this one", "imaginary_mode_cm-1": "1602i", "enthalpy_over_the_free_reactants_at_298_K_kJ_mol": {"ωB97M-V": 64.3, "PW6B95-D3(BJ)": 65.5, "PBE0-D3(BJ)": 54.3, "r²SCAN-D4": 45.8, "range": "19.7 kJ/mol, 34% of their mean size", "signs": "agree"}, "of_which_zero_point_kJ_mol": -6.7, "entropy_at_298_K_J_mol_K": -185.6, "parting": ["In–C 2.46 Å, order 0.50", "H–N 1.33 Å, order 0.38"], "forming": ["In–N 2.19 Å, order 0.50", "H–C 1.43 Å, order 0.51"], "other_bonds_between_the_two": ["In–H 2.08 Å, order 0.12"], "charge_on_the_first_reactants_atoms_e": 0.01, "structure_Å": "In 0.00 0.00 0.00; C 1.84 0.08 1.10; H 2.14 -0.92 1.44; H 2.64 0.49 0.46; H 1.74 0.73 1.98; C 0.38 1.16 -2.14; H -0.40 1.44 -2.86; H 1.36 1.19 -2.65; H 0.41 2.01 -1.42; C -2.01 0.50 0.56; H -2.65 0.52 -0.33; H -2.05 1.49 1.03; H -2.41 -0.23 1.27; C 0.47 -3.33 -3.13; H 1.16 -4.16 -3.32; H 0.50 -2.64 -3.98; H -0.55 -3.75 -3.06; C 0.84 -2.59 -1.83; C 2.25 -2.02 -1.95; H 2.32 -1.33 -2.81; H 2.53 -1.46 -1.05; H 2.99 -2.83 -2.09; C 0.77 -3.56 -0.64; H -0.25 -3.96 -0.52; H 1.05 -3.05 0.29; H 1.45 -4.42 -0.78; N -0.10 -1.47 -1.62; H -1.05 -1.77 -1.81; H 0.15 -0.24 -2.06"}], "lowest_complexes_found": [{"what": "the reactants' complex", "enthalpy_over_the_free_reactants_at_298_K_kJ_mol": {"ωB97M-V": -75.2, "PW6B95-D3(BJ)": -68.7, "PBE0-D3(BJ)": -72.4, "r²SCAN-D4": -74.0, "range": "6.5 kJ/mol, 9% of their mean size", "signs": "agree"}, "entropy_at_298_K_J_mol_K": -174.7, "parting": ["In–C 2.17 Å, order 1.03", "H–N 1.02 Å, order 0.96"], "forming": ["In–N 2.40 Å, order 0.25", "H–C 3.06 Å, order 0.00"], "charge_on_the_first_reactants_atoms_e": -0.26}]}], "rates": {"°C": [100, 200, 300, 400], "log10_rate_constant_cm3_per_molecule_and_s": {"ωB97M-V": [-24.3, -22.6, -21.4, -20.5], "PW6B95-D3(BJ)": [-24.4, -22.7, -21.5, -20.6], "PBE0-D3(BJ)": [-22.9, -21.5, -20.5, -19.7], "r²SCAN-D4": [-21.7, -20.6, -19.7, -19.1], "range": [2.7, 2.1, 1.8, 1.5]}, "ωB97M-V_log10_chance_per_collision": [-14.7, -13.1, -12.0, -11.1], "ωB97M-V_limited_at_300_°C_by": "a saddle", "ωB97M-V_tunnelling_factor_at_the_highest_saddle": [7.9, 3.2, 2.1, 1.7]}, "run_times": ["search over shapes, conformers and spins, with the learned potential OrbMol-v2, 4 runs (5 to 24 atoms): 9 to 65 s each on 4 vCPUs (AMD EPYC, Intel Xeon).", "ωB97X-D3(BJ) relaxations and vibrations, and single points in four functionals, in PySCF, 3 runs (5 to 16 atoms): 15 to 356 s each on 4 vCPUs (AMD EPYC).", "ωB97X-D3(BJ) relaxations and vibrations, and single points in four functionals, in PySCF (24 atoms): 1,939 s on 8 vCPUs (AMD EPYC).", "search for a reaction's path, with the learned potential OrbMol-v2, 2 runs (29 atoms): 1,073 to 1,314 s each on 16 vCPUs (AMD EPYC, Intel Xeon).", "ωB97X-D3(BJ) saddle search and vibrations, and single points in four functionals, in PySCF (29 atoms): 2,607 s on 8 vCPUs (AMD EPYC).", "ωB97X-D3(BJ) relaxation of a complex, its vibrations, and single points in four functionals, in PySCF (29 atoms): 3,121 s on 8 vCPUs (Intel Xeon).", "CCSD(T) in a triple-zeta basis, and MP2 in that and a quadruple-zeta one, in PySCF (13 atoms): 517 s on 8 vCPUs (AMD EPYC).", "CCSD(T) in a triple-zeta basis, and MP2 in that and a quadruple-zeta one, in PySCF (16 atoms): 439 s on 16 vCPUs (AMD EPYC).", "CCSD(T) in a triple-zeta basis, and MP2 in that and a quadruple-zeta one, in PySCF (24 atoms): 3,884 s on 32 vCPUs (AMD EPYC).", "CCSD(T) in a triple-zeta basis, and MP2 in that and a quadruple-zeta one, in PySCF (5 atoms): 7 s on 4 vCPUs (AMD EPYC)."]}